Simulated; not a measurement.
{"property": "how strain changes a point defect's energies", "host": "orthorhombic Si2N2O", "formula": "Si2N2O", "defect": "C on a site of N paired with a vacancy of N", "symbol": "C_N–v_N", "method": "Plane-wave PAW DFT, in a supercell of 160 sites with one k-point away from Γ, Gaussian smearing of 0.01 eV and no symmetry, at 0 K and without vibrations, dispersion or spin–orbit coupling. Each charge starts from its own lowest site, structure and spin, which a search of many sites, rebonded shapes and random moves had found in r²SCAN and HSE06, without strain and with an older build. HSE06 relaxed the atoms to 0.005 eV/Å without strain, and to 0.01 at each strain of the series. DD-r²SCAN and r²SCAN each moved the atoms again, without strain. Each method has its own lattice and elastic constants, and its cutoff's middle is 510 eV in HSE06, 570 eV in DD-r²SCAN and 570 eV in r²SCAN. DD-r²SCAN is a dielectric-dependent global hybrid on r²SCAN, whose 31.1% of exact exchange is the inverse of r²SCAN's optical permittivity. Each relaxed cell was searched for lower electronic states, with an open shell's net spin held. A strained one starts from the unstrained structure and magnetic order, so another form may come lower under strain. Dipoles come from the stress less the perfect supercell's, averaged over the defect's own symmetry. Charged formation energies have Kumagai and Oba's correction, with r²SCAN's static permittivity and its slope in the strain. Their dipoles take the band edge's own slope, in place of the program's estimated offset.", "known_error": "Against measurements, and as a share of their mean size, HSE06 missed the volumes of 12 dopants in Si, Ge, GaAs and diamond by 20% on average, the pressure shifts of 16 levels in Si, Ge, GaAs and InP by 19%, and the traceless dipoles of 6 defects in Si and diamond by 26%, with every clear sign right. Most of those levels' shifts are largely the band's own. No other host was checked, and so no oxide or nitride.", "definitions": "Strain and stress are positive in tension. The conventional cell's a lies along x and its b in the plane of x and y, and tensors are listed as xx, yy, zz, yz, xz and xy. The elastic dipole is minus the formation energy's slope in the strain, with the atoms' chemical potentials fixed. The relaxation volume is that energy's slope in the pressure, where 1 Å³ is 6.24 meV/GPa. It's the crystal's change of volume at a fixed number of sites. An atom's listed neighbours are only its nearest, and may leave out bonds that are over about a tenth longer. So these volumes and the series leave out the new site that a vacancy's atom may take elsewhere, which its formation volume and enthalpy would include. A charged defect's values depend on where its electrons go, and have the Fermi level tied to the valence band's top unless they name the conduction band. Where a strain splits either edge, dipoles and slopes take its mean, while the series takes the highest valence state and the lowest conduction one. Under biaxial strain the crystal is a film on the named plane with a free face, and under uniaxial stress a bar along the named direction with free sides, both by linear elasticity. The values hold only for the printed form and its copies under the host's symmetry. Any form on an unlike site or along an unlike bond wasn't strained, though it can lie close in energy and have slopes of the other sign.", "notes": ["At the charge -2: In the search this pair lay above its separated parts at every Fermi level, so it isn't bound, and would last only while they can't move.", "By the search it can also take the charge 0, +1, +2 and +3, at which it wasn't strained.", "All the methods share a supercell and k-point that needn't have the host's symmetry. Where an unpaired electron has nearly equal orbitals to choose from, that can pick one or turn the dipole."], "host_crystal": {"space_group": "Cmc2_1", "a_b_c_Å": {"HSE06": [8.887, 5.506, 4.857], "DD-r²SCAN": [8.832, 5.474, 4.829], "r²SCAN": [8.885, 5.501, 4.856]}, "volume_per_atom_Å3": {"HSE06": 11.88, "DD-r²SCAN": 11.67, "r²SCAN": 11.87}, "bulk_modulus_GPa": {"HSE06": 143, "DD-r²SCAN": 147, "r²SCAN": 134}, "elastic_constants_in_HSE06_GPa": {"C11": 337, "C12": 91, "C13": 59, "C22": 260, "C23": 39, "C33": 337, "C44": 143, "C55": 64, "C66": 80}, "band_gap_eV": {"HSE06": 6.59, "DD-r²SCAN": 8.2, "r²SCAN": 5.63}, "gap_under_pressure_meV_per_GPa": {"HSE06": 57.8, "DD-r²SCAN": 63.2, "r²SCAN": 66.4}, "dipole_to_add_per_unit_charge_for_the_conduction_band_in_HSE06_eV": [11.1, 5.8, 9.1, 0.0, 0.0, 0.0]}, "states": [{"charge": -1, "net_spin_μB": 1, "structure_in_HSE06": {"point_group_within_0.04_Å": "1", "in_words": "One C has 3 Si at 1.76 to 1.77 Å, and lies 0.22 Å from a site of N, which in the perfect crystal has 3 neighbours at a mean 1.72 Å. A site of N, which in the perfect crystal has 3 neighbours at a mean 1.72 Å, is empty, with 1 Si at 1.46 Å and 2 Si at 1.64 to 1.74 Å from its middle. The host's other largest moves are O by 0.33 Å and Si by 0.31 Å. The largest moments, in μB, are 0.35 on Si, 0.16 on Si and 0.13 on Si.", "nearest_atoms_Å": ["C -0.24 -1.27 0.01", "Si 0.44 2.51 0.74", "Si -0.68 0.21 0.86", "Si 0.59 1.13 -1.70", "Si -0.68 -1.54 -1.67", "Si 0.61 -2.63 0.76", "O 2.06 2.78 0.49"]}, "Bader_charges_and_volumes_in_HSE06": "C -2.84 e and 22.0 Å³; the perfect host's N -2.39 e and 17.4 Å³; the perfect host's O -1.69 e and 17.7 Å³; the perfect host's Si +3.24 e and 3.0 Å³", "elastic_dipole_eV": {"HSE06": [0.4, -6.6, 15.7, -1.1, 1.5, -6.6], "DD-r²SCAN": [0.4, -6.7, 16.9, -0.7, 1.6, -6.9], "r²SCAN": [0.8, -5.7, 16.1, -1.2, 1.6, -6.6]}, "relaxation_volume_Å3": {"HSE06": 2.9, "DD-r²SCAN": 3.1, "r²SCAN": 3.5}, "relaxation_volume_with_the_Fermi_level_at_the_conduction_band_Å3": {"HSE06": -6.4, "DD-r²SCAN": -7.0, "r²SCAN": -7.2}, "slopes_of_the_formation_energy": {"meV_per_%_of_biaxial_strain": {"(0 0 1)": {"HSE06": 108, "DD-r²SCAN": 108, "r²SCAN": 88}}, "meV_per_%_of_strain_under_uniaxial_stress": {"[1 0 0]": {"HSE06": -4, "DD-r²SCAN": -3, "r²SCAN": -5}}}}, {"charge": -2, "net_spin_μB": 0, "structure_in_HSE06": {"point_group_within_0.1_Å": "1", "in_words": "One C has 3 Si at 1.76 to 1.79 Å, and lies 0.26 Å from a site of N, which in the perfect crystal has 3 neighbours at a mean 1.72 Å. A site of N, which in the perfect crystal has 3 neighbours at a mean 1.72 Å, is empty, with 1 Si at 1.25 Å and 2 Si at 1.67 to 1.70 Å from its middle. The host's other largest moves are Si by 0.50 Å and O by 0.36 Å.", "nearest_atoms_Å": ["C -0.24 -1.26 0.03", "Si 0.41 2.32 0.60", "Si -0.69 0.23 0.92", "Si 0.62 1.24 -1.68", "Si 0.59 -2.62 0.76", "Si -0.66 -1.49 -1.66", "O 2.05 2.74 0.51"]}, "Bader_charges_and_volumes_in_HSE06": "C -2.84 e and 22.3 Å³", "elastic_dipole_eV": {"HSE06": [5.9, -5.9, 23.7, -6.5, 0.4, -6.2], "DD-r²SCAN": [6.6, -5.7, 25.0, -7.0, 0.4, -6.5], "r²SCAN": [6.6, -4.5, 24.6, -6.8, 0.5, -6.2]}, "relaxation_volume_Å3": {"HSE06": 7.8, "DD-r²SCAN": 8.2, "r²SCAN": 9.2}, "relaxation_volume_with_the_Fermi_level_at_the_conduction_band_Å3": {"HSE06": -10.7, "DD-r²SCAN": -12.1, "r²SCAN": -12.1}, "slopes_of_the_formation_energy": {"meV_per_%_of_biaxial_strain": {"(0 0 1)": {"HSE06": 69, "DD-r²SCAN": 57, "r²SCAN": 39}}, "meV_per_%_of_strain_under_uniaxial_stress": {"[1 0 0]": {"HSE06": -46, "DD-r²SCAN": -51, "r²SCAN": -49}}}}], "levels": [{"transition": "(-1/-2)", "above_the_valence_band_eV": {"HSE06": 4.43, "DD-r²SCAN": 5.55, "r²SCAN": 3.88}, "growth_of_its_distance_from_the_valence_band_meV_per_GPa": {"HSE06": 31, "DD-r²SCAN": 32, "r²SCAN": 35}, "growth_of_its_distance_from_the_conduction_band_meV_per_GPa": {"HSE06": 27, "DD-r²SCAN": 31, "r²SCAN": 31}}], "agreement_of_the_methods": "Each of the defect's volumes and slopes has 3 methods. Of the 9 that aren't close to zero, they agree on every sign, and their range is a median 14% of the largest size. They agree on the order of the charges' volumes.", "series_in_HSE06": {"hydrostatic_pressure": {"volume_change_%": [-1.5, 0.0, 1.5], "pressure_GPa": [2.08, 0.0, -2.21], "band_gap_eV": [6.716, 6.587, 6.467], "charge_-1": {"change_in_formation_energy_meV": [40, 0, -38], "mean_distance_from_C_to_its_3_nearest_Si_Å": [1.758, 1.763, 1.769], "mean_distance_from_an_empty_site_of_N_to_its_neighbours_Å": [1.6, 1.614, 1.629]}, "charge_-2": {"change_in_formation_energy_meV": [112, 0, -100], "mean_distance_from_C_to_its_3_nearest_Si_Å": [1.762, 1.768, 1.774], "mean_distance_from_an_empty_site_of_N_to_its_neighbours_Å": [1.531, 1.539, 1.549]}, "(-1/-2)_above_the_valence_band_eV": [4.498, 4.426, 4.364]}, "biaxial_strain_on_(0 0 1)": {"strain_%": [-2.0, -1.0, 0.0, 1.0, 2.0], "stress_GPa": [-6.86, -3.59, 0.0, 3.87, 7.85], "volume_change_per_unit_strain": 1.71, "band_gap_eV": [6.892, 6.735, 6.587, 6.447, 6.306], "rise_of_the_valence_top_beyond_its_mean_slope_meV": [-27, -7, 0, -6, -22], "charge_-1": {"change_in_formation_energy_meV": [-212, -109, 0, 95, 124], "mean_distance_from_C_to_its_3_nearest_Si_Å": [1.758, 1.76, 1.763, 1.765, 1.762], "mean_distance_from_an_empty_site_of_N_to_its_neighbours_Å": [1.6, 1.605, 1.614, 1.628, 1.663]}, "charge_-2": {"change_in_formation_energy_meV": [-90, -57, 0, 69, 130], "mean_distance_from_C_to_its_3_nearest_Si_Å": [1.759, 1.763, 1.768, 1.774, 1.78], "mean_distance_from_an_empty_site_of_N_to_its_neighbours_Å": [1.532, 1.534, 1.539, 1.548, 1.56]}, "(-1/-2)_above_the_valence_band_eV": [4.547, 4.477, 4.426, 4.4, 4.431]}, "uniaxial_stress_along_[1 0 0]": {"strain_%": [-1.0, 0.0, 1.0], "stress_GPa": [-2.97, 0.0, 3.0], "volume_change_per_unit_strain": 0.53, "band_gap_eV": [6.659, 6.587, 6.501], "charge_-1": {"change_in_formation_energy_meV": [-2, 0, -12], "mean_distance_from_C_to_its_3_nearest_Si_Å": [1.763, 1.763, 1.763], "mean_distance_from_an_empty_site_of_N_to_its_neighbours_Å": [1.611, 1.614, 1.617]}, "charge_-2": {"change_in_formation_energy_meV": [38, 0, -56], "mean_distance_from_C_to_its_3_nearest_Si_Å": [1.767, 1.768, 1.769], "mean_distance_from_an_empty_site_of_N_to_its_neighbours_Å": [1.537, 1.539, 1.542]}, "(-1/-2)_above_the_valence_band_eV": [4.466, 4.426, 4.382]}}, "run_times": ["HSE06 relaxation and search for lower states of the perfect supercell, in the DFT code (160 atoms): 24 s on one H200.", "HSE06 relaxation and search for lower states, in the DFT code, 2 runs (159 atoms): 26 s each on one H100.", "HSE06 relaxations and searches for lower states under strain of the perfect supercell, in the DFT code, 3 runs (160 atoms): 44 to 80 s each on one H200.", "HSE06 relaxations and searches for lower states under strain, in the DFT code, 2 runs (159 atoms): 155 to 156 s each on one H100.", "DD-r²SCAN relaxation and search for lower states of the perfect supercell, in the DFT code (160 atoms): 47 s on one H200.", "DD-r²SCAN relaxation and search for lower states, in the DFT code, 2 runs (159 atoms): 35 to 37 s each on one H100.", "r²SCAN relaxation and search for lower states of the perfect supercell, in the DFT code (160 atoms): 101 s on 8 vCPUs (AMD EPYC).", "r²SCAN relaxation and search for lower states, in the DFT code, 2 runs (159 atoms): 135 to 201 s each on 8 vCPUs (AMD EPYC 9755)."]}